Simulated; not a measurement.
{"material": "Pnma NiGe(001) on Pna2₁ MgSiN₂(010)", "family": "metals on semiconductors and insulators", "design": {"substrate": "MgSiN2", "film": "NiGe", "fit": 1}, "method": "One abrupt interface between two stoichiometric slabs in vacuum, at 0 K, with the film strained to the substrate. Indices are on the axes of each space group's standard setting. Each crystal was relaxed beforehand in r²SCAN+rVV10 in VASP. The learned potential PET-MAD ranked its faces and endings, and with D3 chose the arrangement, and but for magnetic metals and some other magnets set the film's thinning and inner displacements and each slab's far face, which DFT holds as they are. r²SCAN+rVV10 in our DFT code (PAW, 480 eV, dipole correction) relaxed up to 6 Å on each side of the interface, and the same atoms of each slab alone, for up to three pairs of endings. The values are those of the pair with the highest work of separation less the cost of its two cuts, which is the potential's less what the bare slabs gain in DFT. Band edges are those of the unstrained bulk crystals in HSE06, plus any spin–orbit shift from r²SCAN in VASP, lined up by the atoms' potentials in each slab's middle, and followed to the interface along any field there.", "check_against_measurements": {"summary": "The barriers were compared with published measurements on 249 pairs, whatever face was measured and with a pair's two barriers related by its measured gap, and were 0.45 eV off for electrons and 0.53 for holes (root mean square), with the largest misses on wide gaps. Their differences between two substrates under one metal beat predicting none, though for electrons only narrowly without the gaps of over 5 eV, but those between two metals on one substrate didn't: they were 0.44 eV off against 0.38, though 70% of those measured at 0.2 eV or more had the right sign. The works were compared with those of 62 pairs, mostly from liquid drops on ceramics or glass and then raised by 28% (the median by which the solid metals' calculated surface energies exceed their liquids' measured surface tensions), and were 0.76 J/m² too high on average, most of all on nitrides, SiC and diamond, and their differences were worse than predicting none (1.04 against 0.54 J/m²). The dipole is unchecked. Where two metals' barriers were calculated to differ by 0.65 eV or more, the measured difference was typically a third of that, so a ranking of metals is the calculation's, and may not hold in real contacts. The 25 electron barriers that were calculated at 0.6 eV or less, with 1.5 eV or more for holes, were 0.5 eV too low on average. About a fifth of the library was added after this comparison: most of its magnets, ordered alloys and semimetals, every crystal of over 24 atoms, and those with Pr, Nd or a noble gas. Eleven electron barriers with those metals, seven of them Cr's, were then 0.77 eV off, or 0.43 without Cr on BN, which was 2.2 eV too low. Three more were stopped unfinished.", "properties": {"electron barrier": {"bar": "missed, with an error in a change of substrate of 0.63 eV, against a bar of 0.40 and 1.31 for predicting no change", "least_change_taken_as_resolved": "0.65 eV"}, "hole barrier": {"bar": "missed, with an error in a change of substrate of 0.80 eV, against a bar of 0.40 and 1.71 for predicting no change", "least_change_taken_as_resolved": "0.8 eV"}}, "failed": {"a barrier's change between two metals on one substrate": "an error of 0.44 eV, against a bar of 0.40 and 0.38 for predicting no change", "work of separation": "an error in a change of 1.04 J/m², against a bar of 0.45 and 0.54 for predicting no change"}}, "known_limit": "Against measurements of liquid metals on crystals with a gap, this method's works of separation did worse than predicting no change. They are those of ideal, clean faces, and can be many times the measured ones, above all on diamond, SiC and nitrides.", "warnings": ["Nothing tests how far the two crystals would react in time, or whether this interface could be grown. Other faces, endings or oxygen contents can give very different values."], "substrate": {"formula": "MgSiN2", "space_group": "Pna2_1", "lattice_lengths_A": [5.261, 6.445, 4.974], "face": "(010)", "cells_in_the_ending": 1, "outer_planes_before_relaxing": "MgSiN, N at 0.4 Å, MgSiN at 1.7 Å, N at 2.0 Å", "on_the_relaxed_bare_face": "each element's outermost atom lies at a depth of 0.0 Å for N, 0.2 Å for Mg and 0.5 Å for Si", "hse06_gap_eV": 5.59, "r2scan_rvv10_gap_without_spin_orbit_coupling_eV": 4.77, "spin_orbit_coupling_included": false, "bare_ionisation_energy_eV": 6.52, "bare_electron_affinity_eV": 0.94}, "film": {"formula": "NiGe", "space_group": "Pnma", "lattice_lengths_A": [5.315, 3.426, 5.777], "face": "(001)", "cells_in_the_ending": 1, "outer_planes_before_relaxing": "Ge, Ni at 0.6 Å, Ni at 1.3 Å, Ge at 1.9 Å", "on_the_relaxed_bare_face": "each element's outermost atom lies at a depth of 0.0 Å for Ge and 1.1 Å for Ni", "note": "The lattice lengths are the unstrained crystal's, and the bare levels the strained film's.", "bare_work_function_eV": 4.67}, "fit": "3 cells of NiGe(001) on 2 of MgSiN₂(010), with [100] along [100], in 52.3 Å² and 144 atoms; the film is strained by −1.0% and −3.2% in the plane and +2.6% along its normal", "values": {"electron_barrier_eV": 3.0, "hole_barrier_eV": 2.58, "work_of_separation_J_per_m2": 1.77, "shortest_distance_across_A": 1.89, "interface_dipole_eV": 0.73}, "standard_errors": {"work_of_separation_J_per_m2": 0.09, "electron_barrier_eV": 0.13, "hole_barrier_eV": 0.13, "interface_dipole_eV": 0.12, "shortest_distance_across_A": 0.01}, "definitions": {"electron_barrier_eV": "The substrate's conduction edge less the Fermi level.", "hole_barrier_eV": "The Fermi level less the substrate's valence edge.", "work_of_separation_J_per_m2": "The energy to part the interface into two relaxed slabs, with the film still strained.", "shortest_distance_across_A": "The shortest distance between an atom of the substrate and one of the film.", "interface_dipole_eV": "How far joining raises the film's levels against the substrate's, from where a common vacuum level puts them.", "standard_errors": "Rough allowances for tied endings, a field in a slab, charge in r²SCAN's bands or a semimetal's gap on the k-mesh. They aren't statistical, and leave out the method's own error."}, "search": ["the learned potential PET-MAD, with D3's dispersion, relaxed 32 placings of 2 pairs of endings, and has a work of separation of 1.87 J/m² for this one", "MgSiN₂ ends, before relaxing and in one cell of its face, in MgSiN, N at 0.4 Å, MgSiN at 1.7 Å, N at 2.0 Å", "NiGe ends, before relaxing and in one cell of its face, in Ge, Ni at 0.6 Å, Ni at 1.3 Å, Ge at 1.9 Å"], "other_endings": ["in the same DFT with MgSiN₂ ending in another arrangement of the same planes, which ranks 0.00 J/m² behind: electron barrier 3.27 eV, hole barrier 2.31 eV, dipole +0.49 eV and work of separation 1.95 J/m², with a bare ionisation energy of 6.50 eV for MgSiN₂ and Ge–N nearest across (its joined cell's furthest atom, of Ni, moved 0.61 Å)", "another pair of endings ties with the first, in this ranking or in the potential's alone, so its values could have come first"], "bonding": "shortest distance across 1.89 Å (Ge–N, the film's atom first); contacts within 1.17 times their covalent radii and 0.7 Å of both atoms' shortest: Ge–N 5.7 per nm² at 1.89–2.06 Å, Ni–N 1.9 per nm² at 2.19 Å, Ni–Si 3.8 per nm² at 2.33–2.36 Å, Ge–Mg 1.9 per nm² at 2.63 Å, Ni–Mg 1.9 per nm² at 2.92 Å", "structure": {"cell_A": [[0.0, 5.261, 0.0], [-9.948, 0.0, 0.0], [0.0, 0.0, 43.2]], "symbols": "N Si Mg N N Mg Si N N Si Mg N N Mg Si N N Si Mg N N Mg Si N N Si Mg N N Mg Si N N Si Mg N N Mg Si N N Si Mg N N Mg Si N N Si Mg N N Mg Si N N Si Mg N N Mg Si N N Si Mg N N Mg Si N N Si Mg N N Mg Si N N Si Mg N N Mg Si N N Si Mg N N Mg Si N Ge Ni Ni Ge Ge Ni Ni Ge Ge Ni Ni Ge Ge Ni Ni Ge Ge Ni Ni Ge Ge Ni Ni Ge Ge Ni Ni Ge Ge Ni Ni Ge Ge Ni Ni Ge Ge Ni Ni Ge Ge Ni Ni Ge Ge Ni Ni Ge", "substrate_atoms": 96, "positions_from_the_learned_potential_A": [[-2.08, 2.1, 6.51], [-2.63, 0.65, 7.01], [-0.06, 2.17, 6.67], [-4.25, 0.27, 6.91], [-1.77, 4.99, 8.14], [-2.5, 3.12, 8.25], [-0.04, 4.89, 8.31], [-4.6, 3.2, 8.49], [-4.59, 0.57, 9.73], [-0.07, 2.27, 9.91], [-2.48, 0.45, 9.97], [-1.79, 2.39, 10.1], [-4.28, 2.89, 11.34], [-0.0, 4.82, 11.51], [-2.55, 3.0, 11.53], [-2.1, 4.69, 11.72], [-2.1, 2.06, 12.94], [-2.55, 0.37, 13.14], [-0.0, 2.19, 13.15], [-4.28, 0.26, 13.33], [-1.79, 5.0, 14.56], [-2.49, 3.07, 14.74], [-0.06, 4.89, 14.75], [-4.59, 3.2, 14.95], [-4.59, 0.57, 16.17], [-0.06, 2.26, 16.36], [-2.49, 0.44, 16.38], [-1.79, 2.37, 16.55], [-4.28, 2.89, 17.78], [-0.0, 4.82, 17.96], [-2.55, 3.0, 17.98], [-2.1, 4.69, 18.17], [-2.1, 2.06, 19.39], [-2.55, 0.37, 19.57], [-9.95, 2.19, 19.61], [-4.27, 0.26, 19.77], [-1.8, 5.01, 21.0], [-2.46, 3.07, 21.19], [-0.07, 4.89, 21.18], [-4.58, 3.2, 21.37], [-4.62, 0.56, 22.63], [-0.06, 2.22, 22.84], [-2.51, 0.46, 22.81], [-1.78, 2.36, 23.05], [-4.23, 2.93, 24.16], [-9.72, 4.73, 24.28], [-2.49, 3.13, 24.44], [-1.87, 4.75, 24.45], [-7.05, 2.1, 6.51], [-7.6, 0.65, 7.01], [-5.03, 2.17, 6.67], [-9.23, 0.27, 6.91], [-6.75, 4.99, 8.14], [-7.47, 3.12, 8.25], [-5.02, 4.89, 8.31], [-9.57, 3.2, 8.49], [-9.57, 0.57, 9.73], [-5.04, 2.27, 9.91], [-7.46, 0.45, 9.97], [-6.77, 2.39, 10.1], [-9.25, 2.89, 11.34], [-4.98, 4.82, 11.51], [-7.53, 3.0, 11.53], [-7.08, 4.69, 11.72], [-7.08, 2.06, 12.94], [-7.53, 0.37, 13.14], [-4.98, 2.19, 13.15], [-9.25, 0.26, 13.33], [-6.77, 5.0, 14.56], [-7.46, 3.07, 14.74], [-5.04, 4.89, 14.75], [-9.57, 3.2, 14.95], [-9.57, 0.57, 16.17], [-5.04, 2.26, 16.36], [-7.46, 0.44, 16.38], [-6.77, 2.37, 16.55], [-9.25, 2.89, 17.78], [-4.98, 4.82, 17.96], [-7.53, 3.0, 17.98], [-7.08, 4.69, 18.17], [-7.08, 2.06, 19.39], [-7.52, 0.37, 19.56], [-4.97, 2.18, 19.59], [-9.25, 0.24, 19.76], [-6.75, 5.01, 20.98], [-7.47, 3.1, 21.18], [-5.03, 4.89, 21.19], [-9.57, 3.21, 21.44], [-9.54, 0.59, 22.54], [-5.03, 2.25, 22.76], [-7.47, 0.53, 22.71], [-6.74, 2.42, 23.02], [-9.23, 2.75, 24.3], [-5.2, 4.72, 24.43], [-7.52, 3.02, 24.46], [-7.33, 4.77, 24.45], [-9.61, 4.13, 36.69], [-1.32, 2.63, 36.04], [-1.32, 5.2, 35.45], [-9.61, 1.51, 34.83], [-1.32, 3.57, 33.82], [-9.62, 5.16, 33.15], [-9.61, 2.51, 32.52], [-1.33, 0.92, 31.81], [-9.61, 4.15, 30.9], [-1.3, 2.57, 30.17], [-1.28, 5.2, 29.57], [-9.62, 1.56, 28.77], [-1.28, 3.65, 27.86], [-9.63, 5.15, 27.2], [-9.59, 2.33, 26.36], [-1.56, 0.56, 25.97], [-2.98, 4.13, 36.69], [-4.64, 2.63, 36.04], [-4.64, 5.2, 35.45], [-2.98, 1.51, 34.83], [-4.64, 3.57, 33.82], [-2.98, 5.16, 33.15], [-2.98, 2.51, 32.52], [-4.64, 0.92, 31.81], [-2.97, 4.14, 30.87], [-4.65, 2.56, 30.17], [-4.65, 5.15, 29.57], [-2.97, 1.48, 28.91], [-4.64, 3.36, 27.83], [-3.31, 5.15, 27.29], [-2.68, 2.4, 26.65], [-4.62, 1.64, 25.77], [-6.3, 4.13, 36.69], [-7.96, 2.63, 36.04], [-7.96, 5.2, 35.45], [-6.3, 1.51, 34.83], [-7.96, 3.57, 33.82], [-6.3, 5.16, 33.15], [-6.3, 2.51, 32.52], [-7.96, 0.92, 31.81], [-6.32, 4.15, 30.87], [-7.99, 2.57, 30.17], [-7.99, 5.2, 29.55], [-6.31, 1.52, 28.87], [-8.01, 3.62, 27.86], [-6.07, 5.09, 27.38], [-6.6, 2.41, 26.54], [-7.76, 0.54, 26.01]], "relaxed_positions_A": [[-2.08, 2.1, 6.51], [-2.63, 0.65, 7.01], [-0.06, 2.17, 6.67], [-4.25, 0.27, 6.91], [-1.77, 4.99, 8.14], [-2.5, 3.12, 8.25], [-0.04, 4.89, 8.31], [-4.6, 3.2, 8.49], [-4.59, 0.57, 9.73], [-0.07, 2.27, 9.91], [-2.48, 0.45, 9.97], [-1.79, 2.39, 10.1], [-4.28, 2.89, 11.34], [-0.0, 4.82, 11.51], [-2.55, 3.0, 11.53], [-2.1, 4.69, 11.72], [-2.1, 2.06, 12.94], [-2.55, 0.37, 13.14], [-0.0, 2.19, 13.15], [-4.28, 0.26, 13.33], [-1.79, 5.0, 14.56], [-2.49, 3.07, 14.74], [-0.06, 4.89, 14.75], [-4.59, 3.2, 14.95], [-4.59, 0.57, 16.17], [-0.06, 2.26, 16.36], [-2.49, 0.44, 16.38], [-1.79, 2.37, 16.55], [-4.28, 2.89, 17.78], [-0.0, 4.82, 17.96], [-2.55, 3.0, 17.98], [-2.1, 4.69, 18.17], [-2.1, 2.06, 19.39], [-2.55, 0.37, 19.58], [-9.94, 2.19, 19.61], [-4.28, 0.26, 19.77], [-1.8, 5.01, 21.01], [-2.46, 3.07, 21.21], [-0.07, 4.89, 21.2], [-4.58, 3.2, 21.36], [-4.62, 0.55, 22.62], [-0.06, 2.22, 22.86], [-2.51, 0.47, 22.82], [-1.77, 2.36, 23.07], [-4.22, 2.94, 24.15], [-9.7, 4.73, 24.3], [-2.48, 3.12, 24.48], [-1.85, 4.75, 24.46], [-7.05, 2.1, 6.51], [-7.6, 0.65, 7.01], [-5.03, 2.17, 6.67], [-9.23, 0.27, 6.91], [-6.75, 4.99, 8.14], [-7.47, 3.12, 8.25], [-5.02, 4.89, 8.31], [-9.57, 3.2, 8.49], [-9.57, 0.57, 9.73], [-5.04, 2.27, 9.91], [-7.46, 0.45, 9.97], [-6.77, 2.39, 10.1], [-9.25, 2.89, 11.34], [-4.98, 4.82, 11.51], [-7.53, 3.0, 11.53], [-7.08, 4.69, 11.72], [-7.08, 2.06, 12.94], [-7.53, 0.37, 13.14], [-4.98, 2.19, 13.15], [-9.25, 0.26, 13.33], [-6.77, 5.0, 14.56], [-7.46, 3.07, 14.74], [-5.04, 4.89, 14.75], [-9.57, 3.2, 14.95], [-9.57, 0.57, 16.17], [-5.04, 2.26, 16.36], [-7.46, 0.44, 16.38], [-6.77, 2.37, 16.55], [-9.25, 2.89, 17.78], [-4.98, 4.82, 17.96], [-7.53, 3.0, 17.98], [-7.08, 4.69, 18.17], [-7.08, 2.06, 19.39], [-7.53, 0.37, 19.57], [-4.97, 2.19, 19.59], [-9.25, 0.24, 19.76], [-6.76, 5.01, 20.98], [-7.47, 3.1, 21.19], [-5.03, 4.89, 21.19], [-9.57, 3.21, 21.45], [-9.53, 0.58, 22.56], [-5.03, 2.26, 22.76], [-7.47, 0.53, 22.72], [-6.73, 2.43, 23.03], [-9.22, 2.73, 24.34], [-5.19, 4.73, 24.46], [-7.51, 3.01, 24.5], [-7.35, 4.78, 24.46], [-9.59, 4.11, 36.78], [-1.31, 2.6, 36.13], [-1.31, 5.18, 35.54], [-9.6, 1.49, 34.93], [-1.31, 3.54, 33.91], [-9.6, 5.13, 33.24], [-9.6, 2.48, 32.61], [-1.31, 0.89, 31.91], [-9.59, 4.12, 30.99], [-1.29, 2.53, 30.24], [-1.25, 5.18, 29.69], [-9.62, 1.54, 28.8], [-1.32, 3.69, 27.91], [-9.64, 5.13, 27.2], [-9.64, 2.34, 26.45], [-1.61, 0.54, 26.01], [-2.96, 4.11, 36.78], [-4.62, 2.6, 36.13], [-4.62, 5.18, 35.54], [-2.96, 1.49, 34.93], [-4.62, 3.54, 33.91], [-2.97, 5.13, 33.24], [-2.96, 2.48, 32.61], [-4.62, 0.89, 31.91], [-2.96, 4.12, 30.94], [-4.62, 2.52, 30.25], [-4.64, 5.13, 29.63], [-2.95, 1.44, 28.91], [-4.63, 3.34, 27.89], [-3.43, 5.17, 27.23], [-2.68, 2.41, 26.68], [-4.62, 1.69, 25.74], [-6.28, 4.11, 36.78], [-7.94, 2.6, 36.13], [-7.94, 5.18, 35.54], [-6.28, 1.49, 34.93], [-7.94, 3.54, 33.91], [-6.28, 5.13, 33.24], [-6.28, 2.48, 32.61], [-7.94, 0.89, 31.91], [-6.3, 4.11, 30.95], [-7.98, 2.53, 30.24], [-7.98, 5.17, 29.66], [-6.31, 1.5, 28.91], [-8.02, 3.62, 27.91], [-6.09, 5.04, 27.45], [-6.6, 2.42, 26.59], [-7.72, 0.52, 26.05]], "largest_force_eV_per_A": 0.065}, "run_times": ["structure search with the learned potential PET-MAD and D3 (144 atoms): 289 s on 16 vCPUs (Intel Xeon).", "r²SCAN+rVV10 potentials and edges of a bulk crystal in our DFT code (16 atoms): 6 s on 16 vCPUs (AMD EPYC).", "HSE06 band edges of a bulk crystal in our DFT code (16 atoms): 16 s on 16 vCPUs (AMD EPYC).", "r²SCAN+rVV10 relaxation of a slab in our DFT code, 5 runs (48 to 144 atoms): 61 to 347 s each on 16 vCPUs (Intel Xeon).", "r²SCAN+rVV10 single point of a slab in our DFT code, 5 runs (48 to 144 atoms): 65 to 327 s each on 16 vCPUs (AMD EPYC, Intel Xeon)."]}